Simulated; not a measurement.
{"series": "Guests on sites of In at the coherent twin boundary on (1 1 1) in zinc-blende InP", "what_changes": "the guest", "about": "These values are gathered from the members' own records, and the series may have further members that aren't given here. A pair of members is compared in the methods that have both. The methods disagree on it if two put it in opposite orders, each by more than any stated margin, and it's otherwise too close to tell if one is within that margin. Signs are counted likewise. A percentage is null where the mean size is within the margin. Agreement between methods doesn't show that they're right.", "quantities": [{"quantity": "the segregation energy on the site nearest the fault's middle, in eV", "methods_and_checks": [{"for": ["Be on a site of In, at a charge of −1", "Mg on a site of In, at a charge of −1", "Ca on a site of In, at a charge of −1", "Mn on a site of In, at a charge of −1", "Cd on a site of In, at a charge of −1"], "about": "Each energy is against a site far from the fault, and is negative where the fault binds the guest. The fault is polar: in r²SCAN an electron's potential energy steps by +0.015 eV across it, as the height rises towards the cation face. So a negative guest lies 0.015 eV higher anywhere above the fault, until free carriers screen the step. Its energies are shifted to count from the crystal on the other side, with the repeated cell's own field taken out. Every method takes r²SCAN's step, so they agree more than they otherwise would. r²SCAN relaxed a member in VASP 6.6.1, with plane waves and PAW, and any other functional is a single point on that structure, scaled to its own volume but for HSE06, which had one k-point and adds r²SCAN's change from that to its mesh. No segregation energy has been checked against a measurement. Any checks and tests that are quoted were made in another program, our DFT code, on like cells. On 33 cases in semiconductors, the two programs' segregation energies differed on average by 0.005 eV (2%) in r²SCAN and 0.004 (2%) in HSE06, and at most by 0.04 of 1.5 eV."}, {"for": ["B on a site of In, neutral", "Al on a site of In, neutral", "Sc on a site of In, neutral", "Fe on a site of In, neutral", "Ga on a site of In, neutral", "As on a site of In, neutral", "Y on a site of In, neutral", "Sb on a site of In, neutral", "Tl on a site of In, neutral"], "about": "Each energy is against a site far from the fault, and is negative where the fault binds the guest. r²SCAN relaxed a member in VASP 6.6.1, with plane waves and PAW, and any other functional is a single point on that structure, scaled to its own volume but for HSE06, which had one k-point and adds r²SCAN's change from that to its mesh. No segregation energy has been checked against a measurement. Any checks and tests that are quoted were made in another program, our DFT code, on like cells. On 33 cases in semiconductors, the two programs' segregation energies differed on average by 0.005 eV (2%) in r²SCAN and 0.004 (2%) in HSE06, and at most by 0.04 of 1.5 eV."}, {"for": ["C on a site of In, at a charge of +1", "Si on a site of In, at a charge of +1", "Ti on a site of In, at a charge of +1", "Ge on a site of In, at a charge of +1", "Zr on a site of In, at a charge of +1", "Sn on a site of In, at a charge of +1"], "about": "Each energy is against a site far from the fault, and is negative where the fault binds the guest. The fault is polar: in r²SCAN an electron's potential energy steps by +0.015 eV across it, as the height rises towards the cation face. So a positive guest lies 0.015 eV higher anywhere below the fault, until free carriers screen the step. Its energies are shifted to count from the crystal on the other side, with the repeated cell's own field taken out. Every method takes r²SCAN's step, so they agree more than they otherwise would. r²SCAN relaxed a member in VASP 6.6.1, with plane waves and PAW, and any other functional is a single point on that structure, scaled to its own volume but for HSE06, which had one k-point and adds r²SCAN's change from that to its mesh. No segregation energy has been checked against a measurement. Any checks and tests that are quoted were made in another program, our DFT code, on like cells. On 33 cases in semiconductors, the two programs' segregation energies differed on average by 0.005 eV (2%) in r²SCAN and 0.004 (2%) in HSE06, and at most by 0.04 of 1.5 eV."}], "members": [{"member": "Be on a site of In, at a charge of −1", "r2SCAN": 0.039, "HSE06": 0.033, "PBEsol": 0.038}, {"member": "B on a site of In, neutral", "note": "A relaxation ended before it had converged.", "r2SCAN": 0.054, "HSE06": 0.046, "PBEsol": 0.046}, {"member": "C on a site of In, at a charge of +1", "r2SCAN": 0.053, "HSE06": 0.043, "PBEsol": 0.042}, {"member": "Mg on a site of In, at a charge of −1", "r2SCAN": 0.0, "HSE06": -0.002, "PBEsol": 0.0}, {"member": "Al on a site of In, neutral", "r2SCAN": 0.016, "HSE06": 0.013, "PBEsol": 0.013}, {"member": "Si on a site of In, at a charge of +1", "r2SCAN": 0.037, "HSE06": 0.034, "PBEsol": 0.031}, {"member": "Ca on a site of In, at a charge of −1", "r2SCAN": -0.034, "HSE06": -0.032, "PBEsol": -0.035}, {"member": "Sc on a site of In, neutral", "r2SCAN": -0.031, "HSE06": -0.029, "PBEsol": -0.036}, {"member": "Ti on a site of In, at a charge of +1", "r2SCAN": -0.026, "HSE06": -0.025, "PBEsol": -0.035}, {"member": "Mn on a site of In, at a charge of −1", "note": "A relaxation ended before it had converged.", "r2SCAN": 0.005, "HSE06": 0.003, "PBEsol": 0.007}, {"member": "Fe on a site of In, neutral", "r2SCAN": -0.004, "HSE06": -0.006, "PBEsol": -0.008}, {"member": "Ga on a site of In, neutral", "r2SCAN": 0.018, "HSE06": 0.016, "PBEsol": 0.016}, {"member": "Ge on a site of In, at a charge of +1", "r2SCAN": 0.03, "HSE06": 0.028, "PBEsol": 0.026}, {"member": "As on a site of In, neutral", "r2SCAN": -0.017, "HSE06": -0.017, "PBEsol": -0.018}, {"member": "Y on a site of In, neutral", "r2SCAN": -0.045, "HSE06": -0.042, "PBEsol": -0.049}, {"member": "Zr on a site of In, at a charge of +1", "r2SCAN": -0.043, "HSE06": -0.041, "PBEsol": -0.051}, {"member": "Cd on a site of In, at a charge of −1", "r2SCAN": 0.004, "HSE06": 0.002, "PBEsol": 0.007}, {"member": "Sn on a site of In, at a charge of +1", "r2SCAN": 0.016, "HSE06": 0.017, "PBEsol": 0.014}, {"member": "Sb on a site of In, neutral", "r2SCAN": -0.029, "HSE06": -0.027, "PBEsol": -0.028}, {"member": "Tl on a site of In, neutral", "r2SCAN": -0.001, "HSE06": -0.001, "PBEsol": 0.0}], "agreement": {"margin": 0.01, "all methods": {"on_each_member's_sign": {"agree": 15, "disagree": 0, "too_close_to_tell": 5}, "on_each_pair's_order": {"agree": 151, "disagree": 0, "too_close_to_tell": 39}}, "HSE06 against r2SCAN": {"on_each_member's_sign": {"agree": 15, "disagree": 0, "too_close_to_tell": 5}, "on_each_pair's_order": {"agree": 159, "disagree": 0, "too_close_to_tell": 31}, "mean_difference": -0.00145, "mean_absolute_difference_as_percent_of_the_mean_size": 11.0, "mean_absolute_difference_in_changes_between_members_as_percent_of_their_mean_size": 10.5}, "PBEsol against r2SCAN": {"on_each_member's_sign": {"agree": 15, "disagree": 0, "too_close_to_tell": 5}, "on_each_pair's_order": {"agree": 153, "disagree": 0, "too_close_to_tell": 37}, "mean_difference": -0.0031, "mean_absolute_difference_as_percent_of_the_mean_size": 15.1, "mean_absolute_difference_in_changes_between_members_as_percent_of_their_mean_size": 12.3}}}, {"quantity": "the segregation energy on the next site, 2.1 Å from the fault's middle, in eV", "methods_and_checks": [{"for": ["Be on a site of In, at a charge of −1", "Mg on a site of In, at a charge of −1", "Ca on a site of In, at a charge of −1", "Mn on a site of In, at a charge of −1", "Cd on a site of In, at a charge of −1"], "about": "Each energy is against a site far from the fault, and is negative where the fault binds the guest. The fault is polar: in r²SCAN an electron's potential energy steps by +0.015 eV across it, as the height rises towards the cation face. So a negative guest lies 0.015 eV higher anywhere above the fault, until free carriers screen the step. Its energies are shifted to count from the crystal on the other side, with the repeated cell's own field taken out. Every method takes r²SCAN's step, so they agree more than they otherwise would. r²SCAN relaxed a member in VASP 6.6.1, with plane waves and PAW, and any other functional is a single point on that structure, scaled to its own volume but for HSE06, which had one k-point and adds r²SCAN's change from that to its mesh. No segregation energy has been checked against a measurement. Any checks and tests that are quoted were made in another program, our DFT code, on like cells. On 33 cases in semiconductors, the two programs' segregation energies differed on average by 0.005 eV (2%) in r²SCAN and 0.004 (2%) in HSE06, and at most by 0.04 of 1.5 eV."}, {"for": ["B on a site of In, neutral", "Al on a site of In, neutral", "Sc on a site of In, neutral", "Fe on a site of In, neutral", "Ga on a site of In, neutral", "As on a site of In, neutral", "Y on a site of In, neutral", "Sb on a site of In, neutral", "Tl on a site of In, neutral"], "about": "Each energy is against a site far from the fault, and is negative where the fault binds the guest. r²SCAN relaxed a member in VASP 6.6.1, with plane waves and PAW, and any other functional is a single point on that structure, scaled to its own volume but for HSE06, which had one k-point and adds r²SCAN's change from that to its mesh. No segregation energy has been checked against a measurement. Any checks and tests that are quoted were made in another program, our DFT code, on like cells. On 33 cases in semiconductors, the two programs' segregation energies differed on average by 0.005 eV (2%) in r²SCAN and 0.004 (2%) in HSE06, and at most by 0.04 of 1.5 eV."}, {"for": ["C on a site of In, at a charge of +1", "Si on a site of In, at a charge of +1", "Ti on a site of In, at a charge of +1", "Ge on a site of In, at a charge of +1", "Zr on a site of In, at a charge of +1", "Sn on a site of In, at a charge of +1"], "about": "Each energy is against a site far from the fault, and is negative where the fault binds the guest. The fault is polar: in r²SCAN an electron's potential energy steps by +0.015 eV across it, as the height rises towards the cation face. So a positive guest lies 0.015 eV higher anywhere below the fault, until free carriers screen the step. Its energies are shifted to count from the crystal on the other side, with the repeated cell's own field taken out. Every method takes r²SCAN's step, so they agree more than they otherwise would. r²SCAN relaxed a member in VASP 6.6.1, with plane waves and PAW, and any other functional is a single point on that structure, scaled to its own volume but for HSE06, which had one k-point and adds r²SCAN's change from that to its mesh. No segregation energy has been checked against a measurement. Any checks and tests that are quoted were made in another program, our DFT code, on like cells. On 33 cases in semiconductors, the two programs' segregation energies differed on average by 0.005 eV (2%) in r²SCAN and 0.004 (2%) in HSE06, and at most by 0.04 of 1.5 eV."}], "members": [{"member": "Be on a site of In, at a charge of −1", "r2SCAN": 0.019, "HSE06": 0.016, "PBEsol": 0.014}, {"member": "B on a site of In, neutral", "note": "A relaxation ended before it had converged.", "r2SCAN": -0.017, "HSE06": -0.018, "PBEsol": -0.024}, {"member": "C on a site of In, at a charge of +1", "r2SCAN": -0.034, "HSE06": -0.035, "PBEsol": -0.04}, {"member": "Mg on a site of In, at a charge of −1", "r2SCAN": 0.013, "HSE06": 0.011, "PBEsol": 0.012}, {"member": "Al on a site of In, neutral", "r2SCAN": -0.003, "HSE06": -0.004, "PBEsol": -0.005}, {"member": "Si on a site of In, at a charge of +1", "r2SCAN": -0.01, "HSE06": -0.011, "PBEsol": -0.013}, {"member": "Ca on a site of In, at a charge of −1", "r2SCAN": -0.031, "HSE06": -0.028, "PBEsol": -0.025}, {"member": "Sc on a site of In, neutral", "r2SCAN": -0.023, "HSE06": -0.023, "PBEsol": -0.023}, {"member": "Ti on a site of In, at a charge of +1", "r2SCAN": -0.006, "HSE06": -0.007, "PBEsol": -0.01}, {"member": "Mn on a site of In, at a charge of −1", "note": "A relaxation ended before it had converged.", "r2SCAN": 0.022, "HSE06": 0.019, "PBEsol": 0.024}, {"member": "Fe on a site of In, neutral", "r2SCAN": 0.005, "HSE06": 0.0, "PBEsol": 0.007}, {"member": "Ga on a site of In, neutral", "r2SCAN": 0.001, "HSE06": 0.001, "PBEsol": 0.0}, {"member": "Ge on a site of In, at a charge of +1", "r2SCAN": -0.004, "HSE06": -0.004, "PBEsol": -0.005}, {"member": "As on a site of In, neutral", "r2SCAN": -0.054, "HSE06": -0.05, "PBEsol": -0.057}, {"member": "Y on a site of In, neutral", "r2SCAN": -0.052, "HSE06": -0.049, "PBEsol": -0.048}, {"member": "Zr on a site of In, at a charge of +1", "r2SCAN": -0.03, "HSE06": -0.03, "PBEsol": -0.032}, {"member": "Cd on a site of In, at a charge of −1", "r2SCAN": 0.021, "HSE06": 0.021, "PBEsol": 0.022}, {"member": "Sn on a site of In, at a charge of +1", "r2SCAN": -0.001, "HSE06": -0.002, "PBEsol": -0.002}, {"member": "Sb on a site of In, neutral", "r2SCAN": -0.076, "HSE06": -0.07, "PBEsol": -0.076}, {"member": "Tl on a site of In, neutral", "r2SCAN": 0.009, "HSE06": 0.009, "PBEsol": 0.009}], "agreement": {"margin": 0.01, "all methods": {"on_each_member's_sign": {"agree": 12, "disagree": 0, "too_close_to_tell": 8}, "on_each_pair's_order": {"agree": 144, "disagree": 0, "too_close_to_tell": 46}}, "HSE06 against r2SCAN": {"on_each_member's_sign": {"agree": 12, "disagree": 0, "too_close_to_tell": 8}, "on_each_pair's_order": {"agree": 148, "disagree": 0, "too_close_to_tell": 42}, "mean_difference": -0.00015, "mean_absolute_difference_as_percent_of_the_mean_size": 8.1, "mean_absolute_difference_in_changes_between_members_as_percent_of_their_mean_size": 8.9}, "PBEsol against r2SCAN": {"on_each_member's_sign": {"agree": 12, "disagree": 0, "too_close_to_tell": 8}, "on_each_pair's_order": {"agree": 147, "disagree": 0, "too_close_to_tell": 43}, "mean_difference": -0.00105, "mean_absolute_difference_as_percent_of_the_mean_size": 11.8, "mean_absolute_difference_in_changes_between_members_as_percent_of_their_mean_size": 11.9}}}]}